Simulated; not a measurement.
{"formula": "Ba2NiH4", "space_group": "C2/c", "property": "orbital make-up of the electronic states", "method": {"name": "r²SCAN, with Löwdin's projections of the states", "program": "our DFT code", "known_error": "In our tests on 61 crystals, our DFT code and VASP agreed within 0.05 eV on a centre and 1 point on a share nine times in ten, but another choice of orbitals often changes a share by 10 to 60% of itself, and typically moves a centre by 0.1 eV, or by 0.3 for an early metal's d and 0.7 for a metal's p."}, "notes": ["Our DFT code projects the states on free atoms' orbitals, made orthogonal by Löwdin's method, and our own script averages over energy, so counts and shares are approximate.", "A shell's centre is the mean energy of the middle 80% of its filled states, over all its element's atoms, and its marks are the means around their 10% and 90% points. Its count includes its share of the bonds, so a formally empty shell has one too.", "Energies are from the valence-band top, and states are counted down to −12 eV, or −17 for Ba 5p. A shell may have gaps between its marks, so its centre is a mean and needn't be a level. Weight in a distant band can pull a mark far out, and the centre too.", "The shares of the highest filled and the lowest empty state are means over any states that are degenerate with them. Those within 0.3 eV can differ, since a flatter band nearby can outweigh that state.", "The rest of the states lies in shells that aren't named, such as most elements' outer s, or in no orbital, as between the atoms. Most metals' empty p shells aren't projected on, so their neighbours' counts and shares take in part of that weight.", "The empty d shell of Ba is projected on for the shares, and not for the counts.", "The d shell of Ba is wide enough to take in part of the neighbours' states, so its weight in the filled states can be too high.", "These states are calculated without spin–orbit coupling, which would split Ba 5p."], "values": {"filled_shells": {"Ba 5p": {"electrons_per_atom": 6.0, "centre_eV": -13.8, "lower_mark_eV": -14.2, "upper_mark_eV": -13.3}, "Ni 3d": {"electrons_per_atom": 9.1, "centre_eV": -1.1, "lower_mark_eV": -3.4, "upper_mark_eV": -0.3}, "H 1s": {"electrons_per_atom": 1.5, "centre_eV": -4.16, "lower_mark_eV": -5.7, "upper_mark_eV": -1.7}}, "shares_within_0.3_eV_of_the_valence_band_top_percent": {"Ni 3d": 63, "Ba 5d": 15, "H 1s": 14, "the rest": 8}, "shares_within_0.3_eV_of_the_conduction_band_bottom_percent": {"Ba 5d": 73, "Ni 3d": 13, "H 1s": 5, "the rest": 9}, "shares_of_the_highest_filled_state_percent": {"Ni 3d": 62, "H 1s": 22, "Ba 5d": 7, "the rest": 9}, "shares_of_the_lowest_empty_state_percent": {"Ba 5d": 81, "Ni 3d": 11, "H 1s": 1, "the rest": 7}}, "structure": {"cell": {"a": 16.724, "b": 7.829, "c": 8.034, "beta": 109.34}, "sites": [["Ba", "4e", 0, 0.0036, 0.25], ["Ba", "4e", 0, 0.4896, 0.25], ["Ba", "8f", 0.245, 0.4996, 0.4226], ["Ni", "8f", 0.1163, 0.2687, 0.5821], ["H", "8f", 0.0146, 0.2427, 0.5227], ["H", "8f", 0.1296, 0.4747, 0.5977], ["H", "8f", 0.1342, 0.2324, 0.4002], ["H", "8f", 0.1643, 0.178, 0.7667]], "relaxed_in": "r²SCAN", "starting_structure": "a guess, made by putting other elements into another crystal's structure, and relaxing or resizing it with learned potentials"}, "ground_state": {"method": "r²SCAN", "program": "our DFT code", "energy_above_hull_meV_per_atom": 39, "magnetic_order": "none"}, "notes_on_the_results": {"notes": ["The highest energy at which Ba 5p holds most of the states is −13.17 eV, and the next band begins 6.55 eV above that.", "The remaining notes are on the crystal's structure and ground state.", "At its size, the gap in r²SCAN is typically 20 to 40% too narrow, by our tests, and can be under half the real one."]}, "run_times": {"this_property": ["Our DFT code, r²SCAN single point with density of states, 2 runs (28 atoms, 4×4×4 k-mesh, 8×8×8 k-mesh for the density of states): 55 to 83 s each on 16 vCPUs.", "Of these, the runs added for the analysis of the shells (methods run: r²SCAN) used 15 vCPU-minutes.", "Of these, the runs added for the analysis of the band edges (methods run: r²SCAN) used 22 vCPU-minutes.", "A calculation may also rest on runs that weren't added for it."]}}